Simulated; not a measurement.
{"formula": "CuSiAsS", "space_group": "R3m", "property": "Seebeck coefficient against doping and temperature", "of": {"carriers": "electrons"}, "method": {"name": "Boltzmann equation at a constant relaxation time, on r²SCAN's bands with spin–orbit coupling", "program": "The DFT code and BoltzTraP2 26.3.1", "known_error": "In our tests on 18 doped crystals with gaps under 1 eV in r²SCAN, it missed 76 measured coefficients by 24 μV/K in the median, and nine in ten by under 100."}, "notes": ["BoltzTraP2 interpolated the bands from 541 k-points that symmetry leaves distinct, and misses further points near the edges by about 1 meV.", "The undoped values hang on the gap, and the coefficient above all on the assumption that electrons and holes have the same relaxation time. At 300 K they hold only for a perfect crystal, since a real one's defects can outnumber so few carriers.", "Each mass is that of one parabolic band with as many electrons and the same conductivity or Seebeck coefficient. Those are of the electrons alone, and count the undoped crystal's own among them.", "The values without an axis are for grains of all orientations side by side.", "While one sign of carrier conducts, the coefficient depends on how the relaxation time changes with energy, and not on its length. The second set of values has scattering in proportion to the density of states, which in doped crystals missed measurements by more, nearly always falling short, and sometimes had the wrong sign.", "Doping only moves the Fermi level in the static crystal's bands, which is crude at 10²¹ per cm³. Phonon drag and polarons are left out, and whether the crystal can be so doped or so heated isn't calculated.", "The remaining notes are on the crystal's structure and ground state.", "r²SCAN puts Cu's and Ag's filled d levels too high, so such a compound's gap is typically 0.6 to 1.1 eV too narrow, and can close."], "caution": "Some of these results are doubtful; see the notes after them.", "values": {"net_doping_per_cm3": [1e+18, 1e+19, 1e+20, 1e+21], "seebeck_coefficient_microvolt_per_K": {"300 K": [-481, -286, -118, -44], "600 K": [-270, -364, -202, -86], "900 K": [-180, -244, -258, -120]}, "seebeck_coefficient_with_scattering_by_density_of_states_microvolt_per_K": {"300 K": [-425, -233, -75, -12], "600 K": [-303, -307, -138, -32], "900 K": [-200, -230, -183, -59]}, "seebeck_coefficient_by_axis_microvolt_per_K": {"a": {"300 K": [-484, -290, -122, -46], "600 K": [-272, -370, -209, -90], "900 K": [-187, -252, -265, -125]}, "c": {"300 K": [-465, -270, -99, -20], "600 K": [-258, -333, -166, -39], "900 K": [-131, -192, -205, -61]}}, "conductivity_over_relaxation_time_1e18_per_ohm_m_s": {"300 K": [0.1, 1.0, 9.6, 80], "600 K": [0.32, 1.0, 9.1, 79], "900 K": [1.9, 2.2, 8.9, 78]}, "conductivity_over_relaxation_time_by_axis_1e18_per_ohm_m_s": {"a": {"300 K": [0.12, 1.2, 12, 110], "600 K": [0.41, 1.3, 12, 110], "900 K": [2.4, 2.8, 12, 110]}, "c": {"300 K": [0.059, 0.58, 4.9, 21], "600 K": [0.15, 0.48, 4.0, 19], "900 K": [0.75, 0.87, 3.3, 17]}}, "undoped_seebeck_coefficient_microvolt_per_K": {"300 K": -310, "600 K": -196, "900 K": -171}, "undoped_seebeck_coefficient_with_scattering_by_density_of_states_microvolt_per_K": {"300 K": -456, "600 K": -263, "900 K": -196}, "undoped_seebeck_coefficient_by_axis_microvolt_per_K": {"a": {"300 K": -294, "600 K": -197, "900 K": -178}, "c": {"300 K": -382, "600 K": -192, "900 K": -122}}, "undoped_conductivity_over_relaxation_time_1e18_per_ohm_m_s": {"300 K": 0.0025, "600 K": 0.29, "900 K": 1.8}, "undoped_conductivity_over_relaxation_time_by_axis_1e18_per_ohm_m_s": {"a": {"300 K": 0.0031, "600 K": 0.37, "900 K": 2.4}, "c": {"300 K": 0.0014, "600 K": 0.14, "900 K": 0.74}}, "undoped_carriers_of_each_sign_per_cm3": {"300 K": 1.7e+16, "600 K": 2.1e+18, "900 K": 1.5e+19}, "fermi_level_above_the_conduction_band_bottom_eV": {"300 K": [-0.08, -0.02, 0.08, 0.31], "600 K": [-0.17, -0.09, 0.04, 0.3], "900 K": [-0.17, -0.14, -0.01, 0.27]}, "conductivity_mass_in_electron_masses": {"300 K": [0.28, 0.28, 0.29, 0.35], "600 K": [0.3, 0.3, 0.31, 0.35], "900 K": [0.32, 0.32, 0.33, 0.36]}, "seebeck_mass_in_electron_masses": {"300 K": [0.91, 0.91, 0.95, 1.5], "600 K": [1.0, 1.0, 1.1, 1.5], "900 K": [1.2, 1.2, 1.2, 1.5]}, "highest_power_factor_over_relaxation_time_1e10_W_per_m_K2_s": {"300 K": 16, "600 K": 58, "900 K": 110}, "doping_at_that_power_factor_per_cm3": {"300 K": 1e+21, "600 K": 1e+21, "900 K": 1e+21}, "seebeck_coefficient_at_that_power_factor_microvolt_per_K": {"300 K": -44, "600 K": -86, "900 K": -120}, "with_a_coefficient_of_at_least_100_microvolt_per_K": {"highest_power_factor_over_relaxation_time_1e10_W_per_m_K2_s": {"300 K": 13, "600 K": 53}, "doping_at_that_power_factor_per_cm3": {"300 K": 1e+20, "600 K": 6e+20}, "seebeck_coefficient_at_that_power_factor_microvolt_per_K": {"300 K": -120, "600 K": -101}}, "gap_of_these_bands_eV": 0.38}, "structure": {"cell": {"a": 3.774, "c": 18.503}, "sites": [["Cu", "3a", 0, 0, 0], ["Si", "3a", 0, 0, 0.4824], ["As", "3a", 0, 0, 0.8708], ["S", "3a", 0, 0, 0.3686]], "relaxed_in": "r²SCAN", "starting_structure": "a guess, made by putting other elements into another crystal's structure, and relaxing or resizing it with learned potentials"}, "ground_state": {"method": "r²SCAN", "program": "dft", "energy_above_hull_meV_per_atom": 0, "magnetic_order": "none"}, "notes_on_the_results": {"notes": ["The undoped crystal's own electrons and holes change the coefficient by 10 μV/K or more up to 10¹⁹ per cm³ at 600 K and up to 10¹⁹ at 900 K, and the second set's often at heavier doping and lower temperature too. Those values hang on the gap, and on giving electrons and holes the same relaxation time. r²SCAN usually makes a gap too narrow. HSE06 gives these bands a gap of 0.99 eV.", "The bands have a gap of 0.38 eV, against a gap of 0.39 eV without spin–orbit coupling.", "Within 0.3 eV of their bottom, the conduction bands have minima at the zone-boundary point k = (0, 0.5, 1) (3 valleys) and at Γ (one valley, 0.23 eV higher). Here k is in the reciprocal axes of the conventional cell. Valleys with a barrier of under 15 meV between them count as one.", "The highest power factor is sought among the dopings of 10¹⁷ to 10²¹ per cm³ that give the coefficient the carriers' own sign, and leave the Fermi level within 0.5 eV of the gap. At 300, 600 and 900 K it is still rising at one of those limits. At 300 and 600 K its coefficient is under 100 μV/K in size, so the carriers' own conduction of heat would leave a poor thermoelectric."]}, "run_times": {"this_property": ["r²SCAN+SOC single point with band energies, 2 runs (4 atoms, 256 k-points): 21 s (bands at 58 k-points) and 25 s (bands at 85 k-points) on 4 vCPUs (AMD EPYC).", "r²SCAN+SOC single point with band energies, 2 runs (4 atoms, 256 k-points): 16 s (bands at 178 k-points) and 21 s (bands at 256 k-points) on 16 vCPUs (AMD EPYC).", "BoltzTraP2, band interpolation and Boltzmann transport (4 atoms, 10 bands, 541 irreducible k-points): 45 s on 4 vCPUs (AMD EPYC).", "BoltzTraP2, band interpolation and search for valleys (4 atoms, 10 bands, 541 irreducible k-points): 40 s on 4 vCPUs (AMD EPYC).", "Together these used 19 vCPU-minutes."]}}